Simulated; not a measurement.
{"material": "Pnma GeS(100) on F-43m DyNiSb(110)", "family": "junctions of semiconductors and insulators", "design": {"substrate": "DyNiSb", "film": "GeS", "fit": 1}, "method": "One abrupt interface between two stoichiometric slabs in vacuum, at 0 K, with the film strained to the substrate. Indices are on the axes of each space group's standard setting. Each crystal was relaxed beforehand in r²SCAN+rVV10 in VASP. The learned potential PET-MAD ranked its faces and endings, and with D3 chose the arrangement, and but for magnetic metals and some other magnets set the film's thinning and inner displacements and each slab's far face, which DFT holds as they are. r²SCAN+rVV10 in our DFT code (PAW, 480 eV, dipole correction) relaxed up to 6 Å on each side of the interface, and the same atoms of each slab alone, for up to three pairs of endings. The values are those of the pair with the highest work of separation less the cost of its two cuts, which is the potential's less what the bare slabs gain in DFT. Band edges are those of the unstrained bulk crystals in HSE06, plus any spin–orbit shift from r²SCAN in VASP, lined up by the atoms' potentials in each slab's middle, and followed to the interface along any field there.", "check_against_measurements": {"summary": "The valence offsets were compared with published measurements on 103 pairs, whatever face was measured, and the conduction offsets on 40, many of them derived from measured gaps. They were 0.91 and 0.93 eV off (root mean square). Half of the valence offsets were within 0.38 eV, but 19 missed by over 1 eV, and the worst by 3.9 eV. Sorted afterwards, those with a face that is said to be made neutral by a partly filled plane, or with a warning of a field, did no better than predicting no change, and those with a gap of over 6 eV were about 1.2 eV off. The work and the dipole are unchecked. About a fifth of the library was added after this comparison: most of its magnets, ordered alloys and semimetals, every crystal of over 24 atoms, and those with Pr, Nd or a noble gas.", "properties": {"valence offset": {"bar": "missed, with a mean error in a change of 0.92 eV, against a bar of 0.35 and 1.76 for predicting no change", "least_change_taken_as_resolved": "0.95 eV"}, "conduction offset": {"bar": "missed, with a mean error in a change of 0.70 eV, against a bar of 0.35 and 1.42 for predicting no change", "least_change_taken_as_resolved": "0.95 eV"}}}, "known_limit": "Where our DFT code holds a lanthanide's 4f shell in the core, it uses pslibrary's PAW files with an added f projector. That projector was set by agreement with VASP, so a repeat in VASP isn't wholly independent.", "warnings": ["The 4f electrons of Dy are held in the core, as for a trivalent atom, by pslibrary's PAW files with an added f projector that was set by agreement with VASP.", "Nothing tests how far the two crystals would react in time, or whether this interface could be grown. Other faces, endings or oxygen contents can give very different values."], "substrate": {"formula": "DyNiSb", "space_group": "F-43m", "lattice_lengths_A": [6.294, 6.294, 6.294], "face": "(110)", "cells_in_the_ending": 1, "outer_planes_before_relaxing": "DyNiSb, DyNiSb at 2.2 Å", "on_the_relaxed_bare_face": "each element's outermost atom lies at a depth of 0.0 Å for Sb, 0.1 Å for Dy and 0.3 Å for Ni", "hse06_gap_eV": 0.43, "r2scan_rvv10_gap_without_spin_orbit_coupling_eV": 0.41, "spin_orbit_coupling_included": true, "bare_ionisation_energy_eV": 3.86, "bare_electron_affinity_eV": 3.43}, "film": {"formula": "GeS", "space_group": "Pnma", "lattice_lengths_A": [10.519, 3.602, 4.409], "face": "(100)", "cells_in_the_ending": 1, "outer_planes_before_relaxing": "GeS, GeS at 2.5 Å", "on_the_relaxed_bare_face": "each element's outermost atom lies at a depth of 0.0 Å for Ge and 0.3 Å for S", "note": "The lattice lengths are the unstrained crystal's, and the bare levels the strained film's.", "hse06_gap_eV": 1.69, "r2scan_rvv10_gap_without_spin_orbit_coupling_eV": 1.3, "spin_orbit_coupling_included": true, "bare_ionisation_energy_eV": 5.21, "bare_electron_affinity_eV": 3.52}, "fit": "5 cells of GeS(100) on 3 of DyNiSb(110), with [001] along [1-10], in 84.0 Å² and 190 atoms; the film is strained by +4.8% and +0.9% in the plane and −1.4% along its normal", "values": {"valence_offset_eV": -1.27, "conduction_offset_eV": -0.02, "work_of_separation_J_per_m2": 1.13, "shortest_distance_across_A": 2.28, "interface_dipole_eV": 0.08, "alignment": "between types I and II, as the two conduction edges are nearly level"}, "standard_errors": {}, "definitions": {"valence_offset_eV": "The film's valence edge less the substrate's.", "conduction_offset_eV": "The film's conduction edge less the substrate's.", "work_of_separation_J_per_m2": "The energy to part the interface into two relaxed slabs, with the film still strained.", "shortest_distance_across_A": "The shortest distance between an atom of the substrate and one of the film.", "interface_dipole_eV": "How far joining raises the film's levels against the substrate's, from where a common vacuum level puts them."}, "search": ["the learned potential PET-MAD, with D3's dispersion, relaxed 32 placings, and has a work of separation of 1.17 J/m² for this one", "DyNiSb ends, before relaxing and in one cell of its face, in DyNiSb, DyNiSb at 2.2 Å", "GeS ends, before relaxing and in one cell of its face, in GeS, GeS at 2.5 Å", "the potential has no spin, and was given Y in place of Dy"], "other_endings": [], "bonding": "shortest distance across 2.28 Å (Ge–Ni, the film's atom first); contacts within 1.17 times their covalent radii and 0.7 Å of both atoms' shortest: Ge–Ni 3.6 per nm² at 2.28–2.43 Å, S–Ni 1.2 per nm² at 2.33 Å, S–Dy 3.6 per nm² at 2.71–2.86 Å, Ge–Sb 2.4 per nm² at 2.93–2.94 Å, Ge–Dy 2.4 per nm² at 3.01–3.55 Å", "structure": {"cell_A": [[4.45, 0.0, 0.0], [0.0, 18.881, 0.0], [0.0, 0.0, 60.48]], "symbols": "Dy Ni Sb Dy Ni Sb Dy Ni Sb Dy Ni Sb Dy Ni Sb Dy Ni Sb Dy Ni Sb Dy Ni Sb Dy Ni Sb Dy Ni Sb Dy Ni Sb Dy Ni Sb Dy Ni Sb Dy Ni Sb Dy Ni Sb Dy Ni Sb Dy Ni Sb Dy Ni Sb Dy Ni Sb Dy Ni Sb Dy Ni Sb Dy Ni Sb Dy Ni Sb Dy Ni Sb Dy Ni Sb Dy Ni Sb Dy Ni Sb Dy Ni Sb Dy Ni Sb Dy Ni Sb Ge S S Ge Ge S S Ge Ge S S Ge Ge S S Ge Ge S S Ge Ge S S Ge Ge S S Ge Ge S S Ge Ge S S Ge Ge S S Ge Ge S S Ge Ge S S Ge Ge S S Ge Ge S S Ge Ge S S Ge Ge S S Ge Ge S S Ge Ge S S Ge Ge S S Ge Ge S S Ge Ge S S Ge Ge S S Ge Ge S S Ge Ge S S Ge Ge S S Ge", "substrate_atoms": 90, "positions_from_the_learned_potential_A": [[2.22, 3.19, 7.2], [4.45, 1.51, 7.39], [2.23, 0.06, 7.14], [0.0, 18.88, 9.45], [2.22, 4.7, 9.45], [4.45, 3.16, 9.43], [2.23, 3.15, 11.68], [4.45, 1.57, 11.68], [2.23, 0.0, 11.68], [0.0, 0.0, 13.91], [2.23, 4.72, 13.91], [0.0, 3.15, 13.91], [2.23, 3.15, 16.13], [0.0, 1.57, 16.13], [2.23, 0.0, 16.13], [0.0, 0.0, 18.36], [2.23, 4.72, 18.36], [0.0, 3.15, 18.36], [2.23, 3.15, 20.58], [0.0, 1.57, 20.58], [2.23, 0.0, 20.58], [4.45, 18.88, 22.84], [2.22, 4.73, 22.81], [4.44, 3.13, 22.81], [2.19, 3.17, 25.04], [4.43, 1.55, 25.08], [2.22, 0.04, 25.15], [0.02, 0.12, 27.55], [2.13, 4.72, 27.35], [4.37, 3.21, 27.18], [2.22, 9.49, 7.2], [4.45, 7.8, 7.39], [2.23, 6.36, 7.14], [0.0, 6.29, 9.45], [2.22, 10.99, 9.45], [4.45, 9.45, 9.43], [2.23, 9.44, 11.68], [4.45, 7.87, 11.68], [2.23, 6.29, 11.68], [0.0, 6.29, 13.91], [2.23, 11.01, 13.91], [0.0, 9.44, 13.91], [2.23, 9.44, 16.13], [0.0, 7.87, 16.13], [2.23, 6.29, 16.13], [0.0, 6.29, 18.36], [2.23, 11.01, 18.36], [0.0, 9.44, 18.36], [2.23, 9.44, 20.58], [0.0, 7.87, 20.58], [2.23, 6.29, 20.58], [4.45, 6.28, 22.84], [2.24, 11.02, 22.79], [0.01, 9.43, 22.79], [2.25, 9.46, 24.98], [0.02, 7.85, 25.07], [2.22, 6.32, 25.13], [4.42, 6.35, 27.45], [2.29, 11.07, 27.2], [0.07, 9.55, 27.16], [2.22, 15.78, 7.2], [4.45, 14.09, 7.39], [2.23, 12.65, 7.14], [0.0, 12.58, 9.45], [2.22, 17.28, 9.45], [4.45, 15.75, 9.43], [2.23, 15.73, 11.68], [4.45, 14.16, 11.68], [2.23, 12.59, 11.68], [0.0, 12.59, 13.91], [2.23, 17.31, 13.91], [0.0, 15.73, 13.91], [2.23, 15.73, 16.13], [0.0, 14.16, 16.13], [2.23, 12.59, 16.13], [0.0, 12.59, 18.36], [2.23, 17.31, 18.36], [0.0, 15.73, 18.36], [2.23, 15.73, 20.58], [0.0, 14.16, 20.58], [2.23, 12.59, 20.58], [0.02, 12.58, 22.81], [2.22, 17.33, 22.78], [4.45, 15.72, 22.77], [2.22, 15.76, 24.96], [0.01, 14.16, 24.99], [2.27, 12.63, 25.07], [0.13, 12.8, 27.45], [2.18, 17.27, 27.26], [4.42, 15.84, 27.09], [4.0, 3.66, 53.34], [1.13, 1.78, 53.04], [3.37, 3.67, 51.04], [1.8, 1.78, 50.74], [0.73, 3.66, 48.09], [3.62, 1.77, 47.79], [1.39, 3.66, 45.76], [2.96, 1.77, 45.46], [4.11, 3.7, 42.9], [1.23, 1.81, 42.6], [3.45, 3.7, 40.58], [1.88, 1.81, 40.27], [0.73, 3.66, 37.72], [3.62, 1.77, 37.42], [1.39, 3.66, 35.39], [2.96, 1.77, 35.09], [4.24, 3.62, 32.65], [1.33, 1.71, 32.3], [3.57, 3.39, 30.35], [1.92, 1.7, 29.99], [4.0, 7.44, 53.34], [1.13, 5.55, 53.04], [3.37, 7.44, 51.04], [1.8, 5.56, 50.74], [0.73, 7.43, 48.09], [3.62, 5.55, 47.79], [1.39, 7.44, 45.76], [2.96, 5.55, 45.46], [4.11, 7.48, 42.9], [1.23, 5.59, 42.6], [3.45, 7.47, 40.58], [1.88, 5.59, 40.27], [0.73, 7.43, 37.72], [3.62, 5.55, 37.42], [1.39, 7.44, 35.39], [2.96, 5.55, 35.09], [4.25, 7.28, 32.28], [1.36, 5.4, 31.98], [3.63, 6.98, 29.95], [2.21, 5.19, 29.64], [4.0, 11.22, 53.34], [1.13, 9.33, 53.04], [3.37, 11.22, 51.04], [1.8, 9.33, 50.74], [0.73, 11.21, 48.09], [3.62, 9.33, 47.79], [1.39, 11.21, 45.76], [2.96, 9.32, 45.46], [4.11, 11.25, 42.9], [1.23, 9.36, 42.6], [3.45, 11.25, 40.58], [1.88, 9.36, 40.27], [0.73, 11.21, 37.72], [3.62, 9.33, 37.42], [1.39, 11.21, 35.39], [2.96, 9.32, 35.09], [4.28, 10.93, 32.79], [1.16, 9.3, 31.95], [2.82, 11.86, 29.29], [2.32, 9.45, 29.08], [4.0, 14.99, 53.34], [1.13, 13.11, 53.04], [3.37, 15.0, 51.04], [1.8, 13.11, 50.74], [0.73, 14.99, 48.09], [3.62, 13.1, 47.79], [1.39, 14.99, 45.76], [2.96, 13.1, 45.46], [4.11, 15.03, 42.9], [1.23, 13.14, 42.6], [3.45, 15.02, 40.58], [1.88, 13.14, 40.27], [0.73, 14.99, 37.72], [3.62, 13.1, 37.42], [1.39, 14.99, 35.39], [2.96, 13.1, 35.09], [4.02, 15.09, 32.62], [1.09, 13.18, 32.17], [3.24, 15.15, 30.27], [1.41, 13.69, 29.94], [4.0, 18.77, 53.34], [1.13, 16.88, 53.04], [3.37, 18.77, 51.04], [1.8, 16.89, 50.74], [0.73, 18.76, 48.09], [3.62, 16.88, 47.79], [1.39, 18.77, 45.76], [2.96, 16.88, 45.46], [4.11, 18.8, 42.9], [1.23, 16.91, 42.6], [3.45, 18.8, 40.58], [1.88, 16.92, 40.27], [0.73, 18.76, 37.72], [3.62, 16.88, 37.42], [1.39, 18.77, 35.39], [2.96, 16.88, 35.09], [4.23, 18.72, 32.69], [1.15, 16.9, 32.1], [3.62, 18.86, 30.26], [2.17, 17.14, 29.54]], "relaxed_positions_A": [[2.22, 3.19, 7.2], [4.45, 1.51, 7.39], [2.23, 0.06, 7.14], [0.0, 18.88, 9.45], [2.22, 4.7, 9.45], [4.45, 3.16, 9.43], [2.23, 3.15, 11.68], [4.45, 1.57, 11.68], [2.23, 0.0, 11.68], [0.0, 0.0, 13.91], [2.23, 4.72, 13.91], [0.0, 3.15, 13.91], [2.23, 3.15, 16.13], [0.0, 1.57, 16.13], [2.23, 0.0, 16.13], [0.0, 0.0, 18.36], [2.23, 4.72, 18.36], [0.0, 3.15, 18.36], [2.23, 3.15, 20.58], [0.0, 1.57, 20.58], [2.23, 0.0, 20.58], [4.44, 18.87, 22.84], [2.21, 4.73, 22.81], [4.43, 3.13, 22.81], [2.18, 3.16, 25.03], [4.42, 1.53, 25.05], [2.2, 0.03, 25.13], [-0.01, 0.09, 27.48], [2.1, 4.74, 27.32], [4.37, 3.19, 27.18], [2.22, 9.49, 7.2], [4.45, 7.8, 7.39], [2.23, 6.36, 7.14], [0.0, 6.29, 9.45], [2.22, 10.99, 9.45], [4.45, 9.45, 9.43], [2.23, 9.44, 11.68], [4.45, 7.87, 11.68], [2.23, 6.29, 11.68], [0.0, 6.29, 13.91], [2.23, 11.01, 13.91], [0.0, 9.44, 13.91], [2.23, 9.44, 16.13], [0.0, 7.87, 16.13], [2.23, 6.29, 16.13], [0.0, 6.29, 18.36], [2.23, 11.01, 18.36], [0.0, 9.44, 18.36], [2.23, 9.44, 20.58], [0.0, 7.87, 20.58], [2.23, 6.29, 20.58], [4.44, 6.28, 22.83], [2.24, 11.02, 22.79], [0.01, 9.43, 22.78], [2.24, 9.45, 24.96], [-0.0, 7.85, 25.04], [2.19, 6.31, 25.12], [4.4, 6.34, 27.4], [2.27, 11.07, 27.2], [0.04, 9.52, 27.12], [2.22, 15.78, 7.2], [4.45, 14.09, 7.39], [2.23, 12.65, 7.14], [0.0, 12.58, 9.45], [2.22, 17.28, 9.45], [4.45, 15.75, 9.43], [2.23, 15.73, 11.68], [4.45, 14.16, 11.68], [2.23, 12.59, 11.68], [0.0, 12.59, 13.91], [2.23, 17.31, 13.91], [0.0, 15.73, 13.91], [2.23, 15.73, 16.13], [0.0, 14.16, 16.13], [2.23, 12.59, 16.13], [0.0, 12.59, 18.36], [2.23, 17.31, 18.36], [0.0, 15.73, 18.36], [2.23, 15.73, 20.58], [0.0, 14.16, 20.58], [2.23, 12.59, 20.58], [0.01, 12.58, 22.8], [2.22, 17.33, 22.79], [4.44, 15.73, 22.77], [2.21, 15.74, 24.95], [-0.0, 14.13, 24.97], [2.26, 12.61, 25.04], [0.11, 12.76, 27.36], [2.16, 17.27, 27.23], [4.4, 15.83, 27.08], [4.02, 3.66, 53.22], [1.14, 1.78, 52.93], [3.38, 3.66, 50.92], [1.81, 1.78, 50.62], [0.75, 3.66, 47.97], [3.63, 1.77, 47.67], [1.4, 3.66, 45.64], [2.97, 1.77, 45.34], [4.13, 3.7, 42.78], [1.24, 1.81, 42.48], [3.46, 3.69, 40.46], [1.9, 1.81, 40.15], [0.75, 3.66, 37.6], [3.63, 1.77, 37.3], [1.4, 3.66, 35.27], [2.97, 1.77, 34.97], [4.27, 3.63, 32.62], [1.36, 1.71, 32.29], [3.62, 3.4, 30.34], [1.99, 1.72, 29.92], [4.02, 7.44, 53.22], [1.14, 5.55, 52.93], [3.38, 7.44, 50.92], [1.81, 5.56, 50.62], [0.75, 7.43, 47.97], [3.63, 5.55, 47.67], [1.4, 7.44, 45.64], [2.97, 5.55, 45.34], [4.13, 7.47, 42.78], [1.24, 5.58, 42.48], [3.46, 7.47, 40.46], [1.9, 5.59, 40.15], [0.75, 7.43, 37.6], [3.63, 5.55, 37.3], [1.4, 7.44, 35.27], [2.97, 5.55, 34.97], [4.3, 7.29, 32.26], [1.4, 5.4, 31.97], [3.71, 6.97, 29.95], [2.26, 5.2, 29.61], [4.02, 11.21, 53.22], [1.14, 9.33, 52.93], [3.38, 11.22, 50.92], [1.81, 9.33, 50.62], [0.75, 11.21, 47.97], [3.63, 9.33, 47.67], [1.4, 11.21, 45.64], [2.97, 9.32, 45.34], [4.13, 11.25, 42.78], [1.24, 9.36, 42.48], [3.46, 11.25, 40.46], [1.9, 9.36, 40.15], [0.75, 11.21, 37.6], [3.63, 9.33, 37.3], [1.4, 11.21, 35.27], [2.97, 9.32, 34.97], [4.35, 10.97, 32.79], [1.22, 9.33, 31.95], [2.92, 11.83, 29.3], [2.26, 9.46, 29.03], [4.02, 14.99, 53.22], [1.14, 13.1, 52.93], [3.38, 14.99, 50.92], [1.81, 13.11, 50.62], [0.75, 14.98, 47.97], [3.63, 13.1, 47.67], [1.4, 14.99, 45.64], [2.97, 13.1, 45.34], [4.13, 15.03, 42.78], [1.24, 13.14, 42.48], [3.46, 15.02, 40.46], [1.9, 13.14, 40.15], [0.75, 14.98, 37.6], [3.63, 13.1, 37.3], [1.4, 14.99, 35.27], [2.97, 13.1, 34.97], [4.07, 15.1, 32.55], [1.12, 13.15, 32.15], [3.29, 15.13, 30.24], [1.49, 13.63, 29.89], [4.02, 18.77, 53.22], [1.14, 16.88, 52.93], [3.38, 18.77, 50.92], [1.81, 16.89, 50.62], [0.75, 18.76, 47.97], [3.63, 16.88, 47.67], [1.4, 18.77, 45.64], [2.97, 16.87, 45.34], [4.13, 18.8, 42.78], [1.24, 16.91, 42.48], [3.46, 18.8, 40.46], [1.9, 16.91, 40.15], [0.75, 18.76, 37.6], [3.63, 16.88, 37.3], [1.4, 18.77, 35.27], [2.97, 16.87, 34.97], [4.27, 18.75, 32.61], [1.21, 16.9, 32.03], [3.66, 18.87, 30.23], [2.19, 17.15, 29.51]], "largest_force_eV_per_A": 0.047}, "run_times": ["structure search with the learned potential PET-MAD and D3 (190 atoms): 303 s on 16 vCPUs (Intel Xeon).", "r²SCAN+rVV10 potentials and edges of a bulk crystal in our DFT code, 2 runs (3 to 8 atoms): 6 s each on 16 vCPUs (AMD EPYC, Intel Xeon).", "HSE06 band edges of a bulk crystal in our DFT code (3 atoms): 20 s on 16 vCPUs (AMD EPYC).", "HSE06 band edges of a bulk crystal in our DFT code (8 atoms): 6 s on 16 vCPUs (AMD EPYC).", "r²SCAN+rVV10 relaxation of a slab in our DFT code, 3 runs (90 to 190 atoms): 152 to 1,271 s each on 16 vCPUs (AMD EPYC, Intel Xeon).", "r²SCAN+rVV10 single point of a slab in our DFT code (190 atoms): 365 s on 60 vCPUs (Intel Xeon).", "r²SCAN+rVV10 single point of a slab in our DFT code, 2 runs (90 to 100 atoms): 90 to 159 s each on 16 vCPUs (AMD EPYC)."]}